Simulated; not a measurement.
{"material": "amorphous Al₅₁Y₃₀Si₁₉ oxide", "family": "silicate, aluminate and oxynitride glasses", "design": {"Al": 51, "Mg": 0, "Sr": 0, "La": 0, "Y": 30, "Sc": 0, "Ta": 0, "Ti": 0, "nitrogen": 0}, "nominal_atomic_percent": {"Al": 19.65, "Y": 11.56, "Si": 7.32, "O": 61.46}, "method": "One small cell of this glass, which a learned potential quenched from the melt. r²SCAN in the DFT code relaxed the atoms without spin, in a cell whose volume the potential had set, and HSE06 was run on the result. A gap lies between a cell's highest filled and lowest empty levels at Γ, so tail and defect states count. The formation energy is from the elements' crystals and O₂ and N₂ molecules, with no correction. The quench is many orders of magnitude faster than any real melt's, and the glass has no hydrogen or pores, so a deposited film may be denser or lighter. This composition may crystallise or unmix when it is really melted.", "check_against_measurements": "None of these values has been checked against measurements.", "atoms_in_the_cell": {"Al": 17, "O": 51, "Si": 6, "Y": 9}, "shows_crystalline_order": false, "formation_energy_ev_per_atom": -3.296, "r2scan_gap_ev": 4.514, "hse06_gap_ev": 5.573, "relaxation": {"converged": true, "steps": 6, "energy_change_ev": -0.061, "largest_force_left_ev_per_angstrom": 0.019}, "structure_from_the_learned_potential": {"cubic_cell_side_angstrom": 10.185, "positions_angstrom": {"Al": [[3.419, 5.425, 3.918], [9.103, 6.039, 0.607], [9.206, 10.15, 3.816], [8.853, 0.266, 6.894], [1.555, 0.506, 5.903], [6.616, 2.546, 7.687], [9.115, 3.25, 5.971], [3.006, 9.029, 0.156], [6.124, 5.724, 2.767], [4.219, 0.523, 8.092], [5.987, 0.309, 10.119], [6.125, 4.413, 5.454], [6.472, 0.48, 3.129], [4.225, 8.055, 2.863], [2.247, 0.032, 2.95], [2.674, 8.137, 5.738], [4.59, 1.678, 5.415]], "O": [[5.759, 1.398, 8.707], [5.373, 9.202, 3.465], [1.543, 9.915, 9.862], [7.447, 9.56, 10.138], [0.291, 1.939, 9.785], [8.249, 1.036, 2.518], [5.606, 6.476, 8.765], [9.977, 2.696, 4.546], [5.536, 1.816, 3.951], [9.974, 0.037, 5.484], [1.424, 6.955, 6.384], [3.598, 5.237, 7.79], [6.758, 4.186, 2.218], [5.921, 5.917, 6.323], [9.117, 8.498, 2.953], [3.047, 4.584, 2.37], [2.141, 9.425, 7.077], [9.339, 6.926, 7.521], [3.012, 1.581, 2.613], [2.8, 1.881, 5.497], [0.019, 4.585, 6.583], [9.178, 5.887, 2.359], [4.827, 0.257, 6.436], [7.767, 3.99, 5.077], [5.128, 4.361, 0.17], [7.521, 10.063, 4.536], [2.461, 4.514, 5.035], [0.802, 1.742, 7.165], [6.936, 4.068, 8.468], [8.186, 1.986, 6.967], [0.53, 0.266, 2.717], [0.357, 3.3, 1.804], [5.427, 3.009, 6.373], [2.338, 9.563, 4.608], [2.565, 7.437, 9.768], [9.891, 10.062, 8.36], [7.133, 6.829, 3.72], [4.468, 9.631, 9.547], [7.398, 6.03, 0.108], [5.117, 4.857, 4.042], [4.866, 6.686, 1.958], [7.564, 9.226, 7.118], [5.779, 1.029, 1.48], [2.791, 1.497, 8.48], [1.927, 3.994, 9.697], [9.512, 6.598, 4.848], [3.353, 7.187, 4.191], [3.038, 8.978, 1.915], [9.575, 7.66, 10.182], [4.19, 7.713, 6.706], [9.627, 4.597, 10.002]], "Si": [[10.132, 6.216, 6.284], [8.747, 7.007, 3.474], [6.302, 5.091, 9.515], [0.54, 3.475, 0.184], [4.712, 6.3, 7.347], [1.135, 0.988, 8.677]], "Y": [[2.223, 3.624, 7.079], [3.294, 5.515, 0.26], [1.706, 3.022, 3.55], [4.825, 2.904, 2.094], [0.92, 8.067, 8.428], [6.152, 8.696, 5.52], [7.709, 7.858, 8.799], [9.492, 9.9, 0.858], [8.563, 3.274, 2.915]]}}, "structure_relaxed_by_dft": {"cubic_cell_side_angstrom": 10.185, "positions_angstrom": {"Al": [[3.44, 5.43, 3.927], [9.104, 6.031, 0.6], [9.214, 10.138, 3.836], [8.84, 0.262, 6.884], [1.559, 0.51, 5.917], [6.602, 2.552, 7.671], [9.112, 3.253, 5.974], [3.004, 9.027, 0.16], [6.13, 5.712, 2.73], [4.2, 0.516, 8.086], [5.984, 0.319, 10.114], [6.113, 4.411, 5.429], [6.48, 0.476, 3.141], [4.245, 8.059, 2.864], [2.254, 0.042, 2.955], [2.677, 8.147, 5.743], [4.587, 1.674, 5.401]], "O": [[5.75, 1.408, 8.705], [5.385, 9.208, 3.478], [1.536, 9.913, 9.87], [7.451, 9.577, 10.13], [0.277, 1.949, 9.785], [8.239, 0.996, 2.514], [5.627, 6.485, 8.747], [9.965, 2.685, 4.552], [5.547, 1.826, 3.944], [9.985, 0.024, 5.496], [1.405, 6.969, 6.374], [3.589, 5.244, 7.821], [6.772, 4.171, 2.195], [5.869, 5.915, 6.295], [9.109, 8.494, 2.974], [3.037, 4.594, 2.379], [2.153, 9.43, 7.08], [9.333, 6.923, 7.524], [3.015, 1.597, 2.632], [2.793, 1.888, 5.502], [0.021, 4.59, 6.575], [9.204, 5.885, 2.344], [4.839, 0.263, 6.433], [7.758, 3.985, 5.074], [5.137, 4.365, 0.155], [7.522, 10.08, 4.565], [2.491, 4.517, 5.048], [0.803, 1.753, 7.172], [6.943, 4.078, 8.442], [8.175, 1.986, 6.961], [0.534, 0.281, 2.732], [0.345, 3.294, 1.805], [5.407, 3.014, 6.367], [2.35, 9.575, 4.613], [2.562, 7.44, 9.777], [9.894, 10.062, 8.347], [7.137, 6.818, 3.679], [4.467, 9.629, 9.541], [7.398, 6.015, 0.118], [5.125, 4.83, 4.004], [4.863, 6.692, 1.945], [7.563, 9.212, 7.121], [5.775, 1.02, 1.484], [2.783, 1.492, 8.498], [1.939, 3.98, 9.737], [9.48, 6.584, 4.851], [3.4, 7.193, 4.21], [3.062, 8.995, 1.919], [9.551, 7.666, 10.184], [4.176, 7.722, 6.747], [9.651, 4.609, 9.987]], "Si": [[10.121, 6.222, 6.286], [8.751, 6.989, 3.456], [6.311, 5.093, 9.504], [0.539, 3.474, 0.194], [4.698, 6.303, 7.354], [1.115, 0.987, 8.681]], "Y": [[2.237, 3.618, 7.071], [3.301, 5.512, 0.26], [1.702, 3.049, 3.542], [4.827, 2.898, 2.092], [0.923, 8.068, 8.413], [6.156, 8.694, 5.528], [7.702, 7.857, 8.812], [9.495, 9.884, 0.882], [8.56, 3.235, 2.916]]}}, "run_times": ["a learned potential's quench at 7 K/ps in LAMMPS, 4 melts to a run, 4 runs (397 atoms): 3,130 to 3,372 s each on 4 vCPUs (AMD EPYC).", "a learned potential's quench of 6 small cells in LAMMPS (78 atoms): 243 s on 4 vCPUs (AMD EPYC).", "r²SCAN relaxation, 6 runs (78 to 83 atoms): 14 to 57 s each on 16 vCPUs (AMD EPYC).", "r²SCAN single point, 6 runs (78 to 83 atoms): 6 to 12 s each on 16 vCPUs (AMD EPYC, Intel Xeon).", "HSE06 single point, 6 runs (78 to 83 atoms): 11 to 18 s each on 16 vCPUs (AMD EPYC, Intel Xeon)."]}